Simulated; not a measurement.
{"property": "local vibrational modes of a defect", "host": "hafnon, HfSiO₄", "formula": "HfSiO4", "defect": "F on a site of O paired with a vacancy of O", "symbol": "F_O–v_O", "charge": "+1", "space_group_of_the_host": "I4_1/amd", "series": ["Local modes of F on a site of O paired with another defect, in hafnon, HfSiO₄", "Local modes of F_O–v_O in hafnon, HfSiO₄, by charge", "Local modes of F_O–v_O(+1) across hosts"], "method": "Every value is calculated by DFT, and not measured, in the plane-wave PAW program VASP 6.6.1, and is in the meta-GGA r²SCAN unless it's under another method's name. The cell has 96 sites, on the lattice of r²SCAN in our DFT code, with one mean-value k-point, a cutoff of 500 eV and the PAW files F_GW_new, Hf_sv_GW, O_GW_new and Si. Its charge has a uniform background, and its forces no correction for that. Each run began with a rough one in PBEsol, from neutral atoms, whose mismatch in charge can set off a BRMIX warning there. The form and spin that it starts from were the lowest at this charge in HSE06, in a search of many sites, shapes and spins in our DFT code, on an earlier build, in which this charge is stable for some Fermi levels. That leaves out states whose carrier spreads into the host's bands. Such a search misses a lower form in about 4% of cases. r²SCAN relaxed that start, and moved the light atom (F#1) by ±0.02 Å along three axes. The other force constants began as the perfect supercell's in r²SCAN, with guessed springs for new bonds. Those that a local mode needs were then calculated, by further moves along it, until at least 95% of it lay along calculated moves. That analysis is by our own code. To compare methods, the screened hybrid HSE06 and the GGAs PBEsol and RPBE were each set to relax the defect in that cell, and to move one light atom there along its stiffest axis. As a check, r²SCAN did the same in a larger cell, of 180 sites. All keep that one lattice. Each method's own would change its values. There is no dispersion term, spin–orbit coupling, temperature or zero-point expansion of the lattice.", "lab_check": "For modes of heavier atoms, r²SCAN passed a check against 45 measured lines in semiconductors, with none in an oxide. It found no mode for one. Its harmonic values of the rest were 2.0% off on average and 9% at worst, and its changes between defects in one host were 8% off, with the right sign in 269 of the 270 that were over 3%. HSE06 was about 2% off, and PBEsol and RPBE 3 to 4% too low. Over both H and heavier atoms, 45 isotope shifts were 4.6% off. Most of the measured lines were read in abstracts, reviews and tables, and no mode in a gap of the host's bands was among them.", "known_error": "In 95 defects in oxides, nitrides and other crystals with wide gaps, a cell of about twice this size changed local modes by 0.5% on average and 2.6% at most, but for one that relaxed otherwise. A 2×2×2 k-mesh changed those of about 120 defects by 0.2% on average and 3% at most. Harder PAW files at 950 eV changed 115 defects' modes by 0.5% on average and 7% at most. Moving every atom changed three defects' by at most 0.2%. A mode near a band's edge can count as local in one cell and not in another, and one can be missed if it's weakly localised, above all in a gap, or if it lies mostly on a displaced neighbour. Under 1,000 cm⁻¹ HSE06's values, which come from its forces, are now and then rough. ", "definitions": "A local mode here lies outside the perfect crystal's phonon bands (over 1% above their top, or in a gap and 2.5% clear of them), and has at least 30% of its kinetic energy on the light atoms and their neighbours. The defect's other atoms may have modes of their own, which are given apart, and only where they were calculated and lie over 2% above the bands. The point group is that of the atoms within about 3 Å of the defect, to 0.05 Å. Modes that it makes degenerate are given as one, at their mean, since the cell's shape and its k-points can split them, and can lower the point group too. Wavenumbers are harmonic unless they're called anharmonic, and are for each element's commonest isotope. Whether a mode shows in infrared absorption or Raman scattering isn't calculated. A light atom's force constants and own wavenumbers are with every other atom held, along its three principal axes, and aren't lines of a spectrum. Its quartiles are those of the wavenumbers among which its kinetic energy along that axis is shared once all atoms move. Inside the host's bands these are rough, since they rest mostly on the perfect crystal's force constants, and are no sharp lines. A small v is a vacancy.", "structure_in_r²SCAN": {"shape": "One F lies on a 3-fold site of O, with 1 Si at 1.79 Å and 2 Hf at 2.24 to 2.45 Å. A 3-fold site of O is empty, 2.63 Å from the F.", "point_group": "C1", "atoms_Å": {"F#1": "0.000 0.000 0.000", "Si#2": "-1.368 0.209 1.138", "Hf#3": "2.176 -0.047 -0.544", "Hf#4": "-1.274 -0.047 -2.089"}, "largest_force_left_eV/Å": 0.008}, "electrons_in_r²SCAN": {"net_spin_μB": 0, "least_gap_within_one_spin_at_the_k_point_eV": 4.42, "energies_of_other_net_spins_above_it_unrelaxed_eV": {"2 μB": 3.77}}, "top_of_the_host's_phonon_bands_in_r²SCAN": "1117 cm⁻¹, from the force constants of a perfect cell of 180 sites. Those lack the long-range field of the longest longitudinal optical waves, which may lie higher, or in a gap. Without that field a gap among the optical bands can also close, and a mode in it then isn't listed.", "local_modes": "In r²SCAN none was found about F#1, whose motion is shared among the host's own modes, or only weakly localised.", "light_atoms_in_r²SCAN": [{"atom": "F#1", "neighbours_Å": {"Si#2": 1.792, "Hf#3": 2.243, "Hf#4": 2.448}, "principal_axes": [{"axis": "-0.94 0.01 0.34", "force_constant_eV/Å²": 14.9, "own_wavenumber_cm⁻¹": 462, "quartiles_cm⁻¹": [340, 480, 530]}, {"axis": "0.33 -0.04 0.94", "force_constant_eV/Å²": 5.87, "own_wavenumber_cm⁻¹": 290, "quartiles_cm⁻¹": [220, 260, 290]}, {"axis": "-0.03 -1.00 -0.03", "force_constant_eV/Å²": 3.31, "own_wavenumber_cm⁻¹": 218, "quartiles_cm⁻¹": [170, 180, 210]}]}], "own_wavenumber_of_F#1_along_its_stiffest_axis": {"by_method_cm⁻¹": {"r²SCAN": 462, "HSE06": 452, "PBEsol": 446, "RPBE": 461, "r²SCAN in the larger cell": 461}, "methods'_range_as_%_of_their_mean": 3.5}, "bonds_by_method_Å": {"F#1–Si#2": {"r²SCAN": 1.792, "HSE06": 1.786, "PBEsol": 1.812, "RPBE": 1.806, "r²SCAN in the larger cell": 1.793}}, "host_crystal": {"primitive_cell_Å": ["3.2906 3.2906 2.9854", "-3.2906 -3.2906 2.9854", "3.2906 -3.2906 -2.9854"], "supercell_matrices": {"96 sites": [[-2, 0, 0], [0, 0, -2], [-2, -2, -2]]}}, "run_times": ["r²SCAN relaxation, force constants and local modes, in VASP, in the small cell (95 atoms): 1,234 s on 16 vCPUs (Intel Xeon).", "HSE06 relaxation and displacements, in VASP, in the small cell (95 atoms): 2,523 s on 32 vCPUs (AMD EPYC).", "PBEsol relaxation and displacements, in VASP, in the small cell (95 atoms): 808 s on 16 vCPUs (AMD EPYC).", "RPBE relaxation and displacements, in VASP, in the small cell (95 atoms): 561 s on 16 vCPUs (AMD EPYC).", "r²SCAN relaxation and displacements, in VASP, in the main cell (179 atoms): 1,585 s on 32 vCPUs (AMD EPYC).", "r²SCAN single point at another spin, in VASP, in the small cell (95 atoms): 188 s on 16 vCPUs (AMD EPYC)."]}